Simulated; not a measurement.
{"material": "amorphous Sb₁₈S₈₂", "family": "chalcogenide glasses", "design": {"Ge": 0, "As": 0, "Sb": 18, "Si": 0, "Ga": 0, "chalcogens": {"S": 100}}, "nominal_atomic_percent": {"Sb": 18, "S": 82.0}, "method": "One small cell of this glass. Two learned potentials were used, both NEPs fitted to r²SCAN-D3. The second is the first, fitted further with 1,739 structures of Sb with S, Se or Te. The second quenched this cell from the melt, at the density of its own larger glasses. The first's quench, which is also among the runs, only gave the glass's own record its density. r²SCAN-D3 in the DFT code relaxed the atoms without spin, with the volume held, and HSE06 was run on the result. A gap lies between a cell's highest filled and lowest empty levels at Γ. The gap without tail states leaves about four orbitals per hundred atoms out of each band. The formation energy is from the elements' crystals, with no correction. The quench is many orders of magnitude faster than any real melt's, and the glass has no hydrogen or pores, so a deposited film may be denser or lighter. This composition may crystallise or unmix when it is really melted. The potentials' structures are approximate, which can leave the gaps a little too narrow, and the second's haven't been compared with measurements. No glass with Sb and without Ge was compared with measurements.", "check_against_measurements": "None of these values has been checked against measurements.", "atoms_in_the_cell": {"S": 64, "Sb": 14}, "shows_crystalline_order": false, "formation_energy_ev_per_atom": -0.049, "r2scan_gap_ev": null, "r2scan_gap_without_tail_states_ev": 2.291, "hse06_gap_ev": null, "hse06_gap_without_tail_states_ev": 2.953, "relaxation": {"converged": true, "largest_force_left_ev_per_angstrom": 0.045}, "structure_from_the_learned_potential": {"cubic_cell_side_angstrom": 13.016, "positions_angstrom": {"S": [[10.092, 6.228, 2.346], [7.682, 5.896, 10.312], [10.02, 11.271, 5.755], [6.434, 5.582, 6.911], [0.905, 12.82, 3.849], [9.134, 3.427, 4.898], [7.25, 1.094, 7.565], [11.51, 8.419, 6.441], [5.313, 1.739, 1.553], [12.734, 10.75, 8.761], [0.081, 9.262, 1.976], [5.658, 9.143, 2.626], [11.268, 6.301, 9.4], [1.991, 2.087, 6.324], [8.525, 3.349, 2.94], [7.729, 5.143, 12.211], [0.792, 6.284, 11.469], [12.799, 7.46, 10.132], [1.399, 3.852, 9.396], [9.998, 7.876, 12.469], [10.563, 0.425, 9.922], [10.554, 2.447, 10.174], [8.376, 10.748, 6.894], [4.55, 5.766, 3.625], [4.544, 12.701, 11.499], [6.672, 6.439, 0.388], [9.756, 10.395, 1.813], [7.866, 6.948, 6.399], [5.626, 1.508, 6.409], [10.758, 2.17, 5.02], [7.729, 1.769, 12.277], [11.833, 6.551, 3.355], [2.971, 6.724, 4.523], [0.55, 3.551, 1.363], [2.002, 8.201, 7.7], [7.017, 9.805, 11.868], [0.272, 7.2, 2.081], [2.278, 11.247, 3.668], [8.948, 10.866, 8.813], [12.457, 4.63, 6.392], [4.764, 3.909, 4.412], [3.628, 7.675, 0.534], [7.581, 2.735, 8.806], [0.409, 2.175, 12.899], [4.1, 12.118, 4.023], [4.824, 6.51, 7.767], [12.357, 3.427, 4.744], [1.087, 0.698, 9.872], [2.274, 5.443, 10.344], [6.736, 9.212, 4.368], [10.595, 9.464, 4.948], [0.018, 9.793, 0.025], [3.601, 9.116, 12.099], [2.997, 11.982, 7.392], [12.967, 12.919, 2.055], [1.365, 0.525, 0.676], [2.532, 4.122, 1.375], [7.294, 12.423, 3.456], [7.984, 12.816, 12.773], [9.983, 4.241, 1.812], [9.535, 3.268, 8.58], [5.203, 10.059, 8.937], [4.697, 6.035, 12.913], [7.605, 7.321, 4.421]], "Sb": [[9.383, 7.781, 10.122], [6.652, 11.649, 10.258], [3.374, 2.382, 2.938], [5.239, 1.966, 12.135], [5.473, 8.326, 10.636], [5.53, 11.592, 1.987], [10.6, 10.249, 12.545], [3.636, 1.292, 7.971], [2.09, 11.459, 9.656], [1.856, 4.45, 7.007], [3.984, 8.324, 6.232], [9.225, 12.78, 2.028], [12.363, 0.195, 8.214], [0.565, 9.805, 6.545]]}}, "structure_relaxed_by_dft": {"cubic_cell_side_angstrom": 13.016, "positions_angstrom": {"S": [[9.434, 5.92, 2.194], [7.719, 5.146, 10.478], [10.372, 11.875, 6.412], [6.361, 5.438, 6.293], [1.63, 12.653, 3.697], [9.292, 2.62, 4.876], [7.0, 0.967, 7.364], [12.202, 9.053, 6.016], [4.802, 1.278, 1.732], [0.222, 11.047, 8.92], [12.808, 9.0, 2.132], [6.421, 8.631, 3.306], [10.832, 6.532, 8.805], [2.219, 2.821, 6.274], [8.633, 2.701, 2.9], [7.429, 5.037, 12.511], [0.196, 6.77, 11.121], [12.312, 7.74, 9.521], [1.458, 4.067, 9.687], [9.946, 7.496, 12.198], [10.919, 0.579, 9.917], [10.647, 2.623, 9.826], [8.77, 10.973, 7.321], [3.155, 6.172, 2.94], [4.838, 12.726, 11.555], [6.377, 6.593, 0.232], [9.392, 10.086, 1.599], [8.08, 6.342, 6.879], [5.702, 1.928, 6.068], [11.229, 1.931, 4.911], [7.668, 1.754, 12.569], [10.933, 6.613, 3.421], [2.225, 6.559, 4.745], [0.122, 3.475, 1.063], [2.391, 8.677, 7.673], [7.009, 9.86, 11.909], [12.633, 6.948, 2.324], [2.653, 10.744, 3.64], [9.398, 10.436, 9.22], [12.182, 4.703, 6.405], [4.474, 4.609, 3.115], [3.543, 8.02, 0.213], [7.597, 2.358, 8.738], [12.317, 1.76, 0.202], [4.433, 11.399, 4.389], [4.815, 6.214, 7.442], [12.383, 3.621, 4.678], [1.568, 0.876, 10.514], [1.918, 5.947, 10.418], [7.14, 9.115, 5.213], [11.132, 10.523, 5.045], [12.784, 9.55, 0.172], [3.354, 9.059, 11.428], [3.481, 12.753, 7.633], [13.009, 12.52, 2.56], [0.474, 0.159, 0.592], [2.059, 3.595, 0.411], [7.576, 12.245, 3.69], [8.023, 12.786, 12.946], [9.876, 3.936, 1.831], [9.509, 3.04, 8.182], [5.666, 10.268, 8.756], [4.293, 6.18, 12.914], [8.672, 7.826, 5.491]], "Sb": [[8.825, 7.41, 10.038], [7.274, 11.583, 10.169], [2.971, 2.696, 2.54], [5.181, 1.976, 12.431], [5.595, 8.49, 10.427], [5.945, 10.924, 2.438], [10.42, 9.884, 12.404], [3.967, 2.125, 7.828], [3.001, 11.994, 9.949], [1.5, 4.912, 7.335], [3.926, 7.971, 5.897], [9.356, 12.504, 2.046], [0.012, 0.468, 8.634], [1.091, 10.498, 6.645]]}}, "notes_on_the_results": {"why_null": "Values of r2scan_gap_ev and hse06_gap_ev that aren't known to be sound are left out."}, "run_times": ["the first learned potential's quench at 0.5 K/ps in LAMMPS, 4 melts to a run, 4 runs (400 atoms): 4,861 to 4,942 s each on 4 vCPUs (AMD EPYC).", "the second learned potential's quench at 0.5 K/ps in LAMMPS, 16 melts to a run: 6,296 s on 16 vCPUs (AMD EPYC).", "the second learned potential's quench of small cells in LAMMPS, 6 cells to a run: 157 s on 8 vCPUs (AMD EPYC).", "r²SCAN-D3 relaxation of the atoms in the DFT code, 6 cells to a run: 279 s on 16 vCPUs (AMD EPYC).", "HSE06 single point, 6 cells to a run: 137 s on 16 vCPUs (Intel Xeon).", "r²SCAN-D3 single point, 6 cells to a run: 57 s on 16 vCPUs (AMD EPYC)."]}